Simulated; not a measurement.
{"series": "Adsorption of ethyl compounds, EtX, on bare α-quartz SiO₂(0001), closed by siloxane bridges, beyond DFT", "what_changes": "the head group X", "about": "These values are gathered from the members' own records, and the series may have further members that aren't given here. A pair of members is compared in the methods that have both. The methods disagree on it if two put it in opposite orders, each by more than any stated margin, and it's otherwise too close to tell if one is within that margin. Signs are counted likewise. A percentage is null where the mean size is within the margin. Agreement between methods doesn't show that they're right.", "quantities": [{"quantity": "adsorption energy, in eV", "methods_and_checks": ["Plane-wave PAW DFT, with one adsorbate in a periodic slab's cell. A learned potential proposed the poses, r²SCAN+rVV10 relaxed the best, and the other functionals took its lowest structure, which they relaxed again on metals and left as it was elsewhere, so another form may be lower in them. Each value is for the lowest structure found in which the adsorbate stays whole, counted from the clean slab and the free adsorbate, and is negative for binding. A member that reacted in every start, or in effect in its lowest structure, is missing. Reactions weren't searched for and no barrier was calculated, so a member with no remark on a lower product may be only metastable too. Members can also differ in their cell, as each one's coverage shows, and unlike surfaces in their slab's thickness and in how fully they're ended. The methods beyond DFT are single points on r²SCAN+rVV10's structures. The RPA takes the whole slab and PBEsol's orbitals, and rSE adds renormalised single excitations. A CCSD(T)-corrected value is RPA+rSE's on the slab, or failing that r²SCAN+rVV10's, plus CCSD(T)'s difference from it on a capped cluster."], "members": [{"member": "EtOH", "note": "0.7 per nm²; no bond to the surface; in r²SCAN+rVV10 its class is unchecked against measurements; in CCSD(T) its class is unchecked against measurements", "CCSD(T)-corrected": -0.25, "RPA+rSE": -0.27, "RPA": -0.2, "r²SCAN+rVV10": -0.31, "rev-vdW-DF2": -0.27, "RPBE-D3": -0.32, "HSE06-D3": -0.31, "ωB97M-V": -0.31}, {"member": "EtSH", "note": "0.7 per nm²; no bond to the surface; in r²SCAN+rVV10 its class is unchecked against measurements; in CCSD(T) its class is unchecked against measurements", "CCSD(T)-corrected": -0.26, "RPA+rSE": -0.27, "RPA": -0.21, "r²SCAN+rVV10": -0.3, "rev-vdW-DF2": -0.28, "RPBE-D3": -0.33, "HSE06-D3": -0.37, "ωB97M-V": -0.33}], "agreement": {"margin": 0.05, "all methods": {"on_each_member's_sign": {"agree": 2, "disagree": 0}, "on_each_pair's_order": {"agree": 0, "disagree": 0, "too_close_to_tell": 1}}, "RPA+rSE against CCSD(T)-corrected": {"on_each_member's_sign": {"agree": 2, "disagree": 0}, "on_each_pair's_order": {"agree": 0, "disagree": 0, "too_close_to_tell": 1}, "mean_difference": -0.015, "mean_absolute_difference_as_percent_of_the_mean_size": 5.9, "mean_absolute_difference_in_changes_between_members_as_percent_of_their_mean_size": null}, "RPA against CCSD(T)-corrected": {"on_each_member's_sign": {"agree": 2, "disagree": 0}, "on_each_pair's_order": {"agree": 0, "disagree": 0, "too_close_to_tell": 1}, "mean_difference": 0.05, "mean_absolute_difference_as_percent_of_the_mean_size": 19.6, "mean_absolute_difference_in_changes_between_members_as_percent_of_their_mean_size": null}, "r²SCAN+rVV10 against CCSD(T)-corrected": {"on_each_member's_sign": {"agree": 2, "disagree": 0}, "on_each_pair's_order": {"agree": 0, "disagree": 0, "too_close_to_tell": 1}, "mean_difference": -0.05, "mean_absolute_difference_as_percent_of_the_mean_size": 19.6, "mean_absolute_difference_in_changes_between_members_as_percent_of_their_mean_size": null}, "rev-vdW-DF2 against CCSD(T)-corrected": {"on_each_member's_sign": {"agree": 2, "disagree": 0}, "on_each_pair's_order": {"agree": 0, "disagree": 0, "too_close_to_tell": 1}, "mean_difference": -0.02, "mean_absolute_difference_as_percent_of_the_mean_size": 7.8, "mean_absolute_difference_in_changes_between_members_as_percent_of_their_mean_size": null}, "RPBE-D3 against CCSD(T)-corrected": {"on_each_member's_sign": {"agree": 2, "disagree": 0}, "on_each_pair's_order": {"agree": 0, "disagree": 0, "too_close_to_tell": 1}, "mean_difference": -0.07, "mean_absolute_difference_as_percent_of_the_mean_size": 27.5, "mean_absolute_difference_in_changes_between_members_as_percent_of_their_mean_size": null}, "HSE06-D3 against CCSD(T)-corrected": {"on_each_member's_sign": {"agree": 2, "disagree": 0}, "on_each_pair's_order": {"agree": 0, "disagree": 0, "too_close_to_tell": 1}, "mean_difference": -0.085, "mean_absolute_difference_as_percent_of_the_mean_size": 33.3, "mean_absolute_difference_in_changes_between_members_as_percent_of_their_mean_size": null}, "ωB97M-V against CCSD(T)-corrected": {"on_each_member's_sign": {"agree": 2, "disagree": 0}, "on_each_pair's_order": {"agree": 0, "disagree": 0, "too_close_to_tell": 1}, "mean_difference": -0.065, "mean_absolute_difference_as_percent_of_the_mean_size": 25.5, "mean_absolute_difference_in_changes_between_members_as_percent_of_their_mean_size": null}}}]}